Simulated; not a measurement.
{"property": "migration barrier, by several methods", "host": "SiGe", "host_structure": "ordered zinc-blende", "defect": "interstitial C", "charge": 0, "unpaired_electrons": 0, "definition": "The highest point of the lowest path that was found on which the guest can travel without end in at least one direction, counted from the defect's lowest form (a form is a relaxed local minimum), at a fixed charge and spin. As for diffusion in equilibrium, the path needn't pass through that form, though a guest that starts there has to get out of it first. The guest may take a host atom's site while that atom stays beside it (within 3.3 Å for the lowest form, unless the path has a lower one, and about 4.7 Å on the way, or 0.3 Å more in the larger cell). It leaves out the energy to form the defect, and any trapping at others. That path is r²SCAN's, for travel in all three dimensions. A rough first look in r²SCAN tried the charges +4, +2, 0 and −2, and set aside +4, for which it had no lowest form that held its carriers. This one was taken as the lowest of the rest over part of the gap. It needn't be the stable one at a given Fermi level.", "in_every_method": "The structures are r²SCAN's, in fixed supercells on the host's r²SCAN lattice, and the other methods' values are at those. A method shares the doubts of those that it builds on. There is no zero-point, thermal or spin–orbit term, and the two functionals have no added dispersion term. The values are for supercells with no spin polarisation, and a state with opposite moments on two parts of the defect can be lower.", "check_against_measurements": "The measured barriers were of guests and vacancies, mostly in silicon, all under 2.1 eV, and none of a halogen. RPA+ and CCSD(T) came no nearer than r²SCAN. The search can miss a lower form or path, which no later method would mend, and a measured barrier can include trapping or be along a harder direction.", "methods": [{"method": "r²SCAN", "program": "dft", "how": "Plane-wave PAW DFT, on the host's r²SCAN lattice, with the supercell fixed and all atoms free. Forms were relaxed from many starts and joined by climbing-image elastic bands, in r²SCAN at 420 eV, in 64 sites with 2×2×2 k-points. The search then went on from its low forms and hops in 216 sites with one mean-value k-point. In all it took 167 relaxations and 126 bands in r²SCAN. r²SCAN's barrier is from single points on the deciding structures, at 520 eV with 2×2×2 k-points. Those runs were made earlier, and aren't among the times below.", "known_error": "It missed 20 measured barriers in covalent semiconductors by 0.11 eV on average (at worst 0.75 too low).", "barrier_eV": 0.87}, {"method": "HSE06", "program": "dft", "how": "r²SCAN's value, plus the change from r²SCAN to HSE06 in self-consistent single points, in 64 sites at 520 eV with 2×2×2 k-points.", "known_error": "It missed 20 measured barriers in covalent semiconductors by 0.14 eV on average (at worst 0.76 too low).", "barrier_eV": 0.89}, {"method": "RPA+ on r²SCAN's orbitals", "program": "dft", "how": "r²SCAN's value, plus the change from r²SCAN to exact exchange with random-phase correlation and a local short-range correction, evaluated once on r²SCAN's orbitals. That is for the whole cell of 64 sites at 500 eV, without the cores' correlation, at the one k-point (½, ½, 0).", "known_error": "It missed 19 measured barriers in covalent semiconductors by 0.11 eV on average (at worst 0.78 too low). Another k-point moved its change by up to 0.24 eV in a test with a small gap, and by 0.03 or less in four others.", "barrier_eV": 0.77, "each_run_with_its_scf": ["15.6 minutes on 32 vCPUs, with 18 GiB", "15.8 minutes on 32 vCPUs, with 18 GiB"]}, {"method": "RPA+ on HSE06's orbitals", "program": "dft", "how": "HSE06's value, plus the change from HSE06 to exact exchange with random-phase correlation and a local short-range correction, evaluated once on HSE06's orbitals. That is for the whole cell of 64 sites at 500 eV, without the cores' correlation, at the one k-point (½, ½, 0).", "known_error": "It missed 20 measured barriers in covalent semiconductors by 0.11 eV on average (at worst 0.77 too low). Other k-points moved its change by up to 0.05 eV in five hops in Si and Ge.", "barrier_eV": 0.79, "each_run_with_its_scf": ["19.7 minutes on 32 vCPUs, with 23 GiB", "23.2 minutes on 32 vCPUs, with 24 GiB"]}, {"method": "CCSD(T) embedded in RPA+", "program": "dft", "how": "The value in RPA+ on HSE06's orbitals, plus the change when coupled cluster with singles, doubles and perturbative triples replaces it for 40 electrons on and around 1 C, 2 Ge and 4 Si, in the same cell and at the same k-point. It keeps about 8 to 11 virtual natural orbitals for each occupied one, with an MP2 correction for more. The rest of the crystal stays in RPA+.", "known_error": "It missed 20 measured barriers in covalent semiconductors by 0.11 eV on average (at worst 0.73 too low). A larger region or more virtual orbitals moved it by up to 0.03 eV in five simple closed-shell hops.", "doubts": ["Some of these results are doubtful; see the notes after them."], "barrier_eV": 0.8, "each_run_with_its_scf_and_rpa": ["48.2 minutes on 32 vCPUs, with 33 GiB", "40.5 minutes on 32 vCPUs, with 33 GiB"], "notes_on_the_results": {"doubts": ["The region's orbitals weren't clearly set apart from the rest in both structures, so the two regions may not be alike.", "The program warned of embedding_orbital_count_uncertain, as given below."]}}], "warnings_in_those_runs": {"correlation_precision": "With these settings, the correlated method runs partly below double precision.", "embedding_orbital_count_uncertain": "The ccsd_t region doesn't have a well-defined number of occupied orbitals, so its energy can jump between runs."}, "structures": {"about": "r²SCAN's places in the smaller cell, in Å, of the atoms near the change, at the minimum and then at the saddle, where like atoms are paired by nearness. The saddle needn't lie beside the minimum, so the arrows needn't show a single hop, and an atom's periodic image may be nearer to the guest than the place that is shown. A star marks CCSD(T)'s region.", "unit_cell_ang": [[5.545, 0.0, 0.0], [0.0, 5.545, 0.0], [0.0, 0.0, 5.545]], "supercell_ang": [[0.0, 0.0, 11.09], [11.09, 0.0, 0.0], [0.0, 11.09, 0.0]], "atoms": ["C* 0.00 0.00 0.00 → -0.58 0.74 0.01", "Ge* 1.84 -0.02 0.01 → 1.31 0.06 -0.18", "Si* -0.51 1.20 1.23 → -0.44 1.20 1.74", "Si* -0.51 -1.23 -1.20 → -0.40 -1.18 -1.25", "Ge* -1.73 2.80 0.00 → -1.54 2.58 -0.22", "Si* 2.74 -1.53 1.52 → 2.48 -1.35 1.41", "Si* 2.75 1.49 -1.49 → 2.65 1.47 -1.48", "Si -3.08 1.40 -1.41 → -3.14 1.35 -1.47", "Ge -1.73 -0.01 -2.81 → -1.72 -0.01 -2.83"]}, "run_times": ["r²SCAN single point, in the DFT code, 2 runs (65 atoms): 22 to 30 s each on 16 vCPUs (AMD EPYC).", "HSE06 single point, in the DFT code, 2 runs (65 atoms): 111 to 136 s each on 16 vCPUs (AMD EPYC).", "RPA+ single point on r²SCAN's orbitals, in the DFT code, 2 runs (65 atoms): 938 to 952 s each on 32 vCPUs (AMD EPYC).", "RPA+ single point on HSE06's orbitals, in the DFT code, 2 runs (65 atoms): 1,182 to 1,392 s each on 32 vCPUs (AMD EPYC).", "CCSD(T) within RPA+ single point on HSE06's orbitals, in the DFT code, 3 runs (65 atoms): 2,348 to 2,892 s each on 32 vCPUs (AMD EPYC)."]}